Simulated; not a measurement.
{"series": "Ni in conducting carbides, between the sites", "what_changes": "the host", "about": "These values are gathered from the members' own records, and the series may have further members that aren't given here. A pair of members is compared in the methods that have both. The methods disagree on it if two put it in opposite orders, each by more than any stated margin, and it's otherwise too close to tell if one is within that margin. Signs are counted likewise. A percentage is null where the mean size is within the margin. Agreement between methods doesn't show that they're right.", "quantities": [{"quantity": "the solution energy from the guest's element, in eV", "methods_and_checks": [{"for": ["TiC", "Ti₂AlC", "V₂AlC", "ZrC", "NbC", "Mo₂C", "hexagonal MoC", "HfC", "TaC", "Ta₂AlC", "Ta₂C", "WC", "W₂C"], "about": "Calculated in the DFT code at 0 K, at r²SCAN's structures, which began from a learned potential's search. The other methods are single points. These solution energies haven't been checked against measurements."}, {"for": ["VC"], "about": "The other methods are single points. These solution energies haven't been checked against measurements."}], "members": [{"member": "TiC", "r²SCAN": 4.93, "PBEsol": 5.06, "RPBE": 4.9, "optB86b-vdW": 5.04}, {"member": "Ti₂AlC", "r²SCAN": -0.03, "PBEsol": 0.0, "RPBE": 0.0, "optB86b-vdW": -0.05}, {"member": "VC"}, {"member": "V₂AlC", "r²SCAN": 1.45, "PBEsol": 1.43, "RPBE": 1.38, "optB86b-vdW": 1.34}, {"member": "ZrC", "r²SCAN": 4.32, "PBEsol": 4.33, "RPBE": 4.34, "optB86b-vdW": 4.38}, {"member": "NbC", "note": "Its own record lists a doubt.", "r²SCAN": 3.72, "PBEsol": 3.83, "RPBE": 3.84, "optB86b-vdW": 3.86}, {"member": "Mo₂C", "r²SCAN": 3.13, "PBEsol": 3.1, "RPBE": 3.18, "optB86b-vdW": 3.01}, {"member": "hexagonal MoC", "r²SCAN": 5.0, "PBEsol": 4.95, "RPBE": 5.0, "optB86b-vdW": 4.96}, {"member": "HfC", "r²SCAN": 4.96, "PBEsol": 4.95, "RPBE": 4.9, "optB86b-vdW": 4.98}, {"member": "TaC", "r²SCAN": 4.57, "PBEsol": 4.62, "RPBE": 4.67, "optB86b-vdW": 4.64}, {"member": "Ta₂AlC", "r²SCAN": -0.02, "PBEsol": -0.02, "RPBE": 0.06, "optB86b-vdW": -0.03}, {"member": "Ta₂C", "r²SCAN": 3.65, "PBEsol": 3.41, "RPBE": 3.52, "optB86b-vdW": 3.43}, {"member": "WC", "r²SCAN": 5.45, "PBEsol": 5.39, "RPBE": 5.44, "optB86b-vdW": 5.44}, {"member": "W₂C", "r²SCAN": 2.37, "PBEsol": 2.29, "RPBE": 2.45, "optB86b-vdW": 2.18}]}, {"quantity": "the migration barrier as an interstitial, along the easiest direction, in eV", "methods_and_checks": [{"for": ["TiC", "Ti₂AlC", "V₂AlC", "ZrC", "NbC", "Mo₂C", "hexagonal MoC", "HfC", "TaC", "Ta₂AlC", "Ta₂C", "WC", "W₂C"], "about": "Calculated in the DFT code at 0 K, at r²SCAN's structures, which began from a learned potential's search. The other methods are single points. Interstitials' barriers in compounds haven't been checked against measurements."}, {"for": ["VC"], "about": "The other methods are single points. Interstitials' barriers in compounds haven't been checked against measurements."}], "members": [{"member": "TiC", "r²SCAN": 1.57, "PBEsol": 1.46, "RPBE": 1.42, "optB86b-vdW": 1.42}, {"member": "Ti₂AlC", "r²SCAN": 0.69, "PBEsol": 0.69, "RPBE": 0.63, "optB86b-vdW": 0.65}, {"member": "VC"}, {"member": "V₂AlC", "r²SCAN": 0.76, "PBEsol": 0.72, "RPBE": 0.65, "optB86b-vdW": 0.69}, {"member": "ZrC", "r²SCAN": 1.02, "PBEsol": 1.04, "RPBE": 0.97, "optB86b-vdW": 0.99}, {"member": "NbC", "note": "Its own record lists a doubt.", "r²SCAN": 2.49, "PBEsol": 2.61, "RPBE": 2.42, "optB86b-vdW": 2.48}, {"member": "Mo₂C", "r²SCAN": 1.44, "PBEsol": 1.6, "RPBE": 1.49, "optB86b-vdW": 1.57}, {"member": "hexagonal MoC", "r²SCAN": 2.75, "PBEsol": 2.49, "RPBE": 2.44, "optB86b-vdW": 2.53}, {"member": "HfC", "r²SCAN": 1.24, "PBEsol": 1.22, "RPBE": 1.15, "optB86b-vdW": 1.17}, {"member": "TaC", "r²SCAN": 2.55, "PBEsol": 2.65, "RPBE": 2.45, "optB86b-vdW": 2.51}, {"member": "Ta₂AlC", "r²SCAN": 1.01, "PBEsol": 0.97, "RPBE": 0.88, "optB86b-vdW": 0.93}, {"member": "Ta₂C", "r²SCAN": 2.67, "PBEsol": 2.79, "RPBE": 2.66, "optB86b-vdW": 2.68}, {"member": "WC", "r²SCAN": 4.01, "PBEsol": 3.66, "RPBE": 3.65, "optB86b-vdW": 3.7}, {"member": "W₂C", "r²SCAN": 2.21, "PBEsol": 2.25, "RPBE": 2.09, "optB86b-vdW": 2.15}]}]}